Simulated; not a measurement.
{"material": "Fm-3m CoSi₂(111) on R-3m RbLuSe₂(10-14)", "family": "metals on semiconductors and insulators", "design": {"substrate": "RbLuSe2", "film": "CoSi2", "fit": 1}, "method": "One abrupt interface between two stoichiometric slabs in vacuum, at 0 K, with the film strained to the substrate. Indices are on the axes of each space group's standard setting. Each crystal was relaxed beforehand in r²SCAN+rVV10 in VASP. The learned potential PET-MAD ranked its faces and endings, and with D3 chose the arrangement, and but for magnetic metals and some other magnets set the film's thinning and inner displacements and each slab's far face, which DFT holds as they are. r²SCAN+rVV10 in our DFT code (PAW, 480 eV, dipole correction) relaxed up to 6 Å on each side of the interface, and the same atoms of each slab alone, for up to three pairs of endings. The values are those of the pair with the highest work of separation less the cost of its two cuts, which is the potential's less what the bare slabs gain in DFT. Band edges are those of the unstrained bulk crystals in HSE06, plus any spin–orbit shift from r²SCAN in VASP, lined up by the atoms' potentials in each slab's middle, and followed to the interface along any field there.", "check_against_measurements": {"summary": "The barriers were compared with published measurements on 249 pairs, whatever face was measured and with a pair's two barriers related by its measured gap, and were 0.45 eV off for electrons and 0.53 for holes (root mean square), with the largest misses on wide gaps. Their differences between two substrates under one metal beat predicting none, though for electrons only narrowly without the gaps of over 5 eV, but those between two metals on one substrate didn't: they were 0.44 eV off against 0.38, though 70% of those measured at 0.2 eV or more had the right sign. The works were compared with those of 62 pairs, mostly from liquid drops on ceramics or glass and then raised by 28% (the median by which the solid metals' calculated surface energies exceed their liquids' measured surface tensions), and were 0.76 J/m² too high on average, most of all on nitrides, SiC and diamond, and their differences were worse than predicting none (1.04 against 0.54 J/m²). The dipole is unchecked. Where two metals' barriers were calculated to differ by 0.65 eV or more, the measured difference was typically a third of that, so a ranking of metals is the calculation's, and may not hold in real contacts. The 25 electron barriers that were calculated at 0.6 eV or less, with 1.5 eV or more for holes, were 0.5 eV too low on average. About a fifth of the library was added after this comparison: most of its magnets, ordered alloys and semimetals, every crystal of over 24 atoms, and those with Pr, Nd or a noble gas. Eleven electron barriers with those metals, seven of them Cr's, were then 0.77 eV off, or 0.43 without Cr on BN, which was 2.2 eV too low. Three more were stopped unfinished.", "properties": {"electron barrier": {"bar": "missed, with an error in a change of substrate of 0.63 eV, against a bar of 0.40 and 1.31 for predicting no change", "least_change_taken_as_resolved": "0.65 eV"}, "hole barrier": {"bar": "missed, with an error in a change of substrate of 0.80 eV, against a bar of 0.40 and 1.71 for predicting no change", "least_change_taken_as_resolved": "0.8 eV"}}, "failed": {"a barrier's change between two metals on one substrate": "an error of 0.44 eV, against a bar of 0.40 and 0.38 for predicting no change", "work of separation": "an error in a change of 1.04 J/m², against a bar of 0.45 and 0.54 for predicting no change"}}, "known_limit": "Against measurements of liquid metals on crystals with a gap, this method's works of separation did worse than predicting no change. They are those of ideal, clean faces, and can be many times the measured ones, above all on diamond, SiC and nitrides. Where our DFT code holds a lanthanide's 4f shell in the core, it uses pslibrary's PAW files with an added f projector. That projector was set by agreement with VASP, so a repeat in VASP isn't wholly independent.", "warnings": ["The 4f electrons of Lu are held in the core, as for a trivalent atom, by pslibrary's PAW files with an added f projector that was set by agreement with VASP.", "Nothing tests how far the two crystals would react in time, or whether this interface could be grown. Other faces, endings or oxygen contents can give very different values."], "substrate": {"formula": "RbLuSe2", "space_group": "R-3m", "lattice_lengths_A": [4.111, 4.111, 23.668], "face": "(10-14)", "cells_in_the_ending": 1, "outer_planes_before_relaxing": "RbLuSe, Se at 0.5 Å", "on_the_relaxed_bare_face": "each element's outermost atom lies at a depth of 0.0 Å for Rb, 0.0 Å for Se and 0.6 Å for Lu", "hse06_gap_eV": 2.65, "r2scan_rvv10_gap_without_spin_orbit_coupling_eV": 2.34, "spin_orbit_coupling_included": true, "bare_ionisation_energy_eV": 4.75, "bare_electron_affinity_eV": 2.1}, "film": {"formula": "CoSi2", "space_group": "Fm-3m", "lattice_lengths_A": [5.308, 5.308, 5.308], "face": "(111)", "cells_in_the_ending": 1, "outer_planes_before_relaxing": "Si, Co at 0.8 Å, Si at 1.5 Å", "on_the_relaxed_bare_face": "each element's outermost atom lies at a depth of 0.0 Å for Si and 0.6 Å for Co", "note": "The lattice lengths are the unstrained crystal's, and the bare levels the strained film's.", "bare_work_function_eV": 5.18}, "fit": "12 cells of CoSi₂(111) on 4 of RbLuSe₂(10-14), with [3-2-1] along [3-2-1-1], in 151.4 Å² and 240 atoms; the film is strained by +3.4% and +0.0% in the plane and −0.9% along its normal", "values": {"electron_barrier_eV": 1.26, "hole_barrier_eV": 1.39, "work_of_separation_J_per_m2": 0.69, "shortest_distance_across_A": 2.49, "interface_dipole_eV": 1.82}, "standard_errors": {}, "definitions": {"electron_barrier_eV": "The substrate's conduction edge less the Fermi level.", "hole_barrier_eV": "The Fermi level less the substrate's valence edge.", "work_of_separation_J_per_m2": "The energy to part the interface into two relaxed slabs, with the film still strained.", "shortest_distance_across_A": "The shortest distance between an atom of the substrate and one of the film.", "interface_dipole_eV": "How far joining raises the film's levels against the substrate's, from where a common vacuum level puts them."}, "search": ["the learned potential PET-MAD, with D3's dispersion, relaxed 32 placings, and has a work of separation of 0.67 J/m² for this one", "RbLuSe₂ ends, before relaxing and in one cell of its face, in RbLuSe, Se at 0.5 Å", "CoSi₂ ends, before relaxing and in one cell of its face, in Si, Co at 0.8 Å, Si at 1.5 Å"], "other_endings": [], "bonding": "shortest distance across 2.49 Å (Si–Se, the film's atom first); contacts within 1.17 times their covalent radii and 0.7 Å of both atoms' shortest: Si–Se 2.6 per nm² at 2.49–2.55 Å, Co–Se 1.3 per nm² at 2.57–2.67 Å, Si–Lu 3.3 per nm² at 2.87–3.28 Å, Co–Lu 1.3 per nm² at 3.12–3.27 Å, Si–Rb 4.0 per nm² at 3.16–3.62 Å, Co–Rb 2.0 per nm² at 3.42–3.87 Å", "structure": {"cell_A": [[4.111, 9.207, 0.0], [-12.333, 9.207, 0.0], [0.0, 0.0, 43.2]], "symbols": "Se Rb Lu Se Se Rb Lu Se Se Rb Lu Se Se Rb Lu Se Se Rb Lu Se Se Rb Lu Se Se Rb Lu Se Se Rb Lu Se Se Rb Lu Se Se Rb Lu Se Se Rb Lu Se Se Rb Lu Se Se Rb Lu Se Se Rb Lu Se Se Rb Lu Se Se Rb Lu Se Se Rb Lu Se Se Rb Lu Se Se Rb Lu Se Se Rb Lu Se Se Rb Lu Se Se Rb Lu Se Se Rb Lu Se Se Rb Lu Se Si Co Si Si Co Si Si Co Si Si Co Si Si Co Si Si Co Si Si Co Si Si Co Si Si Co Si Si Co Si Si Co Si Si Co Si Si Co Si Si Co Si Si Co Si Si Co Si Si Co Si Si Co Si Si Co Si Si Co Si Si Co Si Si Co Si Si Co Si Si Co Si Si Co Si Si Co Si Si Co Si Si Co Si Si Co Si Si Co Si Si Co Si Si Co Si Si Co Si Si Co Si Si Co Si Si Co Si Si Co Si Si Co Si Si Co Si Si Co Si Si Co Si Si Co Si Si Co Si Si Co Si Si Co Si Si Co Si Si Co Si Si Co Si", "substrate_atoms": 96, "positions_from_the_learned_potential_A": [[-4.11, 11.93, 7.33], [-6.16, 9.16, 7.31], [-6.17, 13.69, 7.85], [-8.22, 6.46, 7.8], [-6.17, 13.75, 10.54], [-4.11, 11.04, 10.6], [-8.22, 6.52, 10.63], [-10.28, 8.41, 10.84], [-8.22, 6.39, 13.47], [-6.17, 12.91, 13.7], [-10.28, 8.3, 13.7], [-4.11, 10.22, 13.94], [-10.28, 8.22, 16.52], [-4.11, 14.74, 16.76], [-4.11, 10.14, 16.76], [-6.17, 12.06, 16.99], [-4.13, 10.04, 19.57], [-6.16, 16.57, 19.8], [-6.16, 12.0, 19.79], [-4.1, 13.94, 20.12], [-6.11, 11.73, 22.55], [-8.2, 9.08, 22.77], [-8.18, 13.45, 23.08], [-6.15, 15.62, 23.07], [0.0, 11.93, 7.33], [-2.05, 9.16, 7.31], [-2.06, 13.69, 7.85], [-4.11, 6.46, 7.8], [-2.05, 13.75, 10.54], [0.0, 11.04, 10.6], [-4.11, 6.52, 10.63], [-6.17, 8.41, 10.84], [-4.11, 6.39, 13.47], [-2.06, 12.91, 13.7], [-6.17, 8.3, 13.7], [0.0, 10.22, 13.94], [-6.17, 8.22, 16.52], [-4.11, 5.54, 16.76], [0.0, 10.14, 16.76], [-2.06, 12.06, 16.99], [-0.02, 10.01, 19.56], [-6.13, 7.34, 19.89], [-2.07, 11.99, 19.81], [-4.13, 4.66, 20.17], [-2.15, 11.79, 22.54], [-4.11, 9.07, 22.89], [-4.16, 13.67, 23.04], [-5.99, 6.28, 23.54], [-8.22, 11.93, 7.33], [-10.27, 9.16, 7.31], [-10.28, 13.69, 7.85], [-8.22, 15.67, 7.8], [-10.28, 13.75, 10.54], [-8.22, 11.04, 10.6], [-8.22, 15.72, 10.63], [2.05, 8.41, 10.84], [-8.22, 15.59, 13.47], [-10.28, 12.91, 13.7], [2.06, 8.3, 13.7], [-8.22, 10.22, 13.94], [2.06, 8.22, 16.52], [-8.22, 14.74, 16.76], [-8.22, 10.14, 16.76], [-10.28, 12.06, 16.99], [-8.2, 10.04, 19.55], [2.04, 7.36, 19.94], [-10.26, 11.96, 19.8], [-8.23, 13.91, 20.16], [-10.28, 11.71, 22.53], [-8.22, 18.2, 22.73], [-0.06, 4.32, 22.86], [1.97, 6.18, 23.6], [0.0, 2.72, 7.33], [2.06, 9.16, 7.31], [-2.06, 4.48, 7.85], [0.0, 6.46, 7.8], [-2.05, 4.55, 10.54], [0.0, 1.83, 10.6], [-0.0, 6.52, 10.63], [-2.06, 8.41, 10.84], [-0.0, 6.39, 13.47], [-2.06, 3.7, 13.7], [-2.06, 8.3, 13.7], [-0.0, 1.02, 13.94], [-2.06, 8.22, 16.52], [-0.0, 5.54, 16.76], [-0.0, 0.93, 16.76], [-2.06, 2.85, 16.99], [0.0, 0.82, 19.54], [-2.1, 7.33, 19.82], [-2.09, 2.75, 19.79], [-0.01, 4.69, 20.07], [-2.04, 2.43, 22.52], [-0.18, 9.23, 22.85], [-4.09, 4.24, 23.13], [-2.17, 6.29, 23.09], [-1.33, 2.41, 35.89], [-2.24, 4.45, 35.28], [-0.06, 4.17, 34.55], [-2.24, 4.46, 33.0], [-0.06, 4.19, 32.25], [-1.31, 2.38, 31.52], [-0.05, 4.18, 29.96], [-1.31, 2.37, 29.25], [-2.21, 4.4, 28.5], [-1.33, 2.39, 26.99], [-2.24, 4.4, 26.21], [-0.07, 4.07, 25.67], [2.44, 7.78, 35.89], [1.53, 9.82, 35.28], [-0.4, 0.34, 34.55], [1.52, 9.83, 33.0], [-0.41, 0.35, 32.25], [2.46, 7.75, 31.52], [-0.4, 0.33, 29.97], [2.46, 7.71, 29.24], [1.55, 9.76, 28.55], [2.46, 7.72, 26.99], [1.56, 9.76, 26.28], [-0.38, 0.3, 25.81], [-10.23, 13.16, 35.89], [1.19, 5.98, 35.28], [-8.97, 14.92, 34.55], [1.18, 6.0, 33.0], [-8.97, 14.93, 32.25], [-10.22, 13.12, 31.52], [-8.95, 14.91, 29.96], [-10.2, 13.12, 29.19], [1.22, 5.92, 28.45], [-10.2, 13.13, 26.91], [1.2, 5.97, 26.07], [-8.88, 14.91, 25.65], [-10.58, 9.32, 35.89], [0.85, 2.14, 35.28], [-9.31, 11.08, 34.55], [0.84, 2.16, 33.0], [-9.31, 11.1, 32.25], [-10.56, 9.28, 31.52], [-9.3, 11.1, 29.96], [-10.54, 9.26, 29.26], [0.88, 2.08, 28.54], [-10.52, 9.27, 26.97], [0.87, 2.09, 26.28], [-9.3, 11.04, 25.6], [-6.81, 14.69, 35.89], [-7.72, 16.72, 35.28], [-9.65, 7.24, 34.55], [-7.72, 16.74, 33.0], [-9.65, 7.26, 32.25], [-6.79, 14.65, 31.52], [-9.62, 7.23, 29.96], [-6.77, 14.63, 29.22], [-7.68, 16.67, 28.56], [-6.73, 14.62, 26.94], [-7.69, 16.68, 26.32], [-5.57, 16.32, 25.48], [-7.15, 10.85, 35.89], [-8.06, 12.89, 35.28], [-5.88, 12.61, 34.55], [-8.07, 12.9, 33.0], [-5.89, 12.63, 32.25], [-7.13, 10.82, 31.52], [-5.88, 12.61, 29.96], [-7.14, 10.81, 29.21], [-8.03, 12.84, 28.44], [-7.16, 10.82, 26.93], [-8.05, 12.87, 26.05], [-5.87, 12.54, 25.58], [-7.49, 7.02, 35.89], [-8.4, 9.05, 35.28], [-6.23, 8.78, 34.55], [-8.41, 9.07, 33.0], [-6.23, 8.79, 32.25], [-7.48, 6.98, 31.52], [-6.24, 8.78, 29.95], [-7.45, 6.96, 29.16], [-8.38, 8.99, 28.45], [-7.46, 6.94, 26.88], [-8.4, 8.97, 26.14], [-6.24, 8.81, 25.65], [-3.73, 12.39, 35.89], [-4.63, 14.42, 35.28], [-6.57, 4.94, 34.55], [-4.64, 14.44, 33.0], [-6.57, 4.96, 32.25], [-3.71, 12.35, 31.52], [-6.56, 4.95, 29.96], [-3.7, 12.32, 29.24], [-4.59, 14.35, 28.47], [-3.7, 12.31, 26.99], [-4.58, 14.29, 26.14], [-2.46, 14.07, 25.61], [-4.07, 8.55, 35.89], [-4.98, 10.59, 35.28], [-2.8, 10.31, 34.55], [-4.98, 10.6, 33.0], [-2.8, 10.33, 32.25], [-4.05, 8.51, 31.52], [-2.82, 10.29, 29.96], [-4.07, 8.47, 29.21], [-4.96, 10.53, 28.51], [-4.06, 8.49, 26.93], [-4.96, 10.53, 26.24], [-2.77, 10.29, 25.71], [-4.41, 4.72, 35.89], [-5.32, 6.75, 35.28], [-3.14, 6.48, 34.55], [-5.33, 6.76, 33.0], [-3.15, 6.49, 32.25], [-4.39, 4.68, 31.52], [-3.14, 6.47, 29.96], [-4.4, 4.69, 29.18], [-5.28, 6.69, 28.38], [-4.38, 4.71, 26.91], [-5.26, 6.72, 25.94], [-2.96, 6.46, 25.47], [-0.64, 10.09, 35.89], [-1.55, 12.12, 35.28], [-3.48, 2.64, 34.55], [-1.56, 12.14, 33.0], [-3.49, 2.66, 32.25], [-0.63, 10.05, 31.52], [-3.49, 2.67, 29.97], [-0.63, 10.06, 29.26], [-1.53, 12.08, 28.49], [-0.62, 10.1, 27.0], [-1.5, 12.11, 26.18], [-3.43, 2.57, 25.63], [-0.99, 6.25, 35.89], [-1.89, 8.28, 35.28], [0.28, 8.01, 34.55], [-1.9, 8.3, 33.0], [0.28, 8.03, 32.25], [-0.97, 6.21, 31.52], [0.28, 8.02, 29.97], [-0.95, 6.2, 29.2], [-1.87, 8.24, 28.52], [-0.96, 6.19, 26.94], [-1.87, 8.29, 26.27], [0.28, 8.03, 25.77]], "relaxed_positions_A": [[-4.11, 11.93, 7.33], [-6.16, 9.16, 7.31], [-6.17, 13.69, 7.85], [-8.22, 6.46, 7.8], [-6.17, 13.75, 10.54], [-4.11, 11.04, 10.6], [-8.22, 6.52, 10.63], [-10.28, 8.41, 10.84], [-8.22, 6.39, 13.47], [-6.17, 12.91, 13.7], [-10.28, 8.3, 13.7], [-4.11, 10.22, 13.94], [-10.28, 8.22, 16.52], [-4.11, 14.74, 16.76], [-4.11, 10.14, 16.76], [-6.17, 12.06, 16.99], [-4.13, 10.05, 19.55], [-6.15, 16.57, 19.79], [-6.15, 12.0, 19.79], [-4.1, 13.92, 20.13], [-6.12, 11.75, 22.56], [-8.16, 9.09, 22.75], [-8.19, 13.46, 23.02], [-6.11, 15.64, 23.09], [0.0, 11.93, 7.33], [-2.05, 9.16, 7.31], [-2.06, 13.69, 7.85], [-4.11, 6.46, 7.8], [-2.05, 13.75, 10.54], [0.0, 11.04, 10.6], [-4.11, 6.52, 10.63], [-6.17, 8.41, 10.84], [-4.11, 6.39, 13.47], [-2.06, 12.91, 13.7], [-6.17, 8.3, 13.7], [0.0, 10.22, 13.94], [-6.17, 8.22, 16.52], [-4.11, 5.54, 16.76], [0.0, 10.14, 16.76], [-2.06, 12.06, 16.99], [-0.02, 10.02, 19.55], [-6.13, 7.35, 19.88], [-2.07, 11.97, 19.8], [-4.12, 4.62, 20.16], [-2.17, 11.76, 22.52], [-4.13, 9.07, 22.9], [-4.15, 13.66, 22.99], [-5.97, 6.22, 23.54], [-8.22, 11.93, 7.33], [-10.27, 9.16, 7.31], [-10.28, 13.69, 7.85], [-8.22, 15.67, 7.8], [-10.28, 13.75, 10.54], [-8.22, 11.04, 10.6], [-8.22, 15.72, 10.63], [2.05, 8.41, 10.84], [-8.22, 15.59, 13.47], [-10.28, 12.91, 13.7], [2.06, 8.3, 13.7], [-8.22, 10.22, 13.94], [2.06, 8.22, 16.52], [-8.22, 14.74, 16.76], [-8.22, 10.14, 16.76], [-10.28, 12.06, 16.99], [-8.2, 10.06, 19.54], [2.05, 7.37, 19.9], [-10.26, 11.95, 19.79], [-8.23, 13.89, 20.17], [-10.28, 11.71, 22.55], [-8.2, 18.21, 22.71], [-0.05, 4.32, 22.85], [2.01, 6.17, 23.56], [0.0, 2.72, 7.33], [2.06, 9.16, 7.31], [-2.06, 4.48, 7.85], [0.0, 6.46, 7.8], [-2.05, 4.55, 10.54], [0.0, 1.83, 10.6], [-0.0, 6.52, 10.63], [-2.06, 8.41, 10.84], [0.0, 6.39, 13.47], [-2.06, 3.7, 13.7], [-2.06, 8.3, 13.7], [0.0, 1.02, 13.94], [-2.06, 8.22, 16.52], [0.0, 5.54, 16.76], [0.0, 0.93, 16.76], [-2.06, 2.85, 16.99], [0.01, 0.83, 19.53], [-2.1, 7.34, 19.83], [-2.08, 2.73, 19.78], [-0.0, 4.68, 20.09], [-2.0, 2.43, 22.51], [-0.15, 9.21, 22.86], [-4.08, 4.17, 23.05], [-2.2, 6.26, 23.12], [-1.34, 2.44, 35.89], [-2.25, 4.47, 35.28], [-0.07, 4.2, 34.55], [-2.26, 4.49, 33.0], [-0.08, 4.21, 32.25], [-1.32, 2.4, 31.52], [-0.06, 4.19, 29.95], [-1.31, 2.38, 29.25], [-2.21, 4.42, 28.5], [-1.33, 2.38, 26.97], [-2.22, 4.41, 26.22], [-0.05, 4.08, 25.71], [2.43, 7.81, 35.89], [1.52, 9.84, 35.28], [-0.42, 0.36, 34.55], [1.51, 9.86, 33.0], [-0.42, 0.38, 32.25], [2.44, 7.77, 31.52], [-0.41, 0.34, 29.95], [2.46, 7.73, 29.24], [1.55, 9.78, 28.54], [2.47, 7.73, 26.98], [1.55, 9.78, 26.29], [-0.39, 0.3, 25.81], [-10.25, 13.18, 35.89], [1.18, 6.01, 35.28], [-8.98, 14.94, 34.55], [1.17, 6.02, 33.0], [-8.98, 14.96, 32.25], [-10.23, 13.14, 31.52], [-8.97, 14.92, 29.95], [-10.21, 13.13, 29.2], [1.22, 5.94, 28.45], [-10.19, 13.13, 26.91], [1.22, 5.97, 26.11], [-8.89, 14.9, 25.62], [-10.59, 9.34, 35.89], [0.83, 2.17, 35.28], [-9.32, 11.1, 34.55], [0.83, 2.18, 33.0], [-9.33, 11.12, 32.25], [-10.57, 9.3, 31.52], [-9.32, 11.11, 29.95], [-10.54, 9.28, 29.25], [0.88, 2.1, 28.53], [-10.53, 9.27, 26.96], [0.88, 2.1, 26.28], [-9.28, 11.03, 25.59], [-6.82, 14.71, 35.89], [-7.73, 16.75, 35.28], [-9.67, 7.27, 34.55], [-7.74, 16.76, 33.0], [-9.67, 7.28, 32.25], [-6.81, 14.68, 31.52], [-9.63, 7.24, 29.95], [-6.78, 14.65, 29.23], [-7.68, 16.68, 28.54], [-6.73, 14.63, 26.93], [-7.69, 16.67, 26.3], [-5.56, 16.32, 25.46], [-7.17, 10.88, 35.89], [-8.07, 12.91, 35.28], [-5.9, 12.64, 34.55], [-8.08, 12.93, 33.0], [-5.9, 12.65, 32.25], [-7.15, 10.84, 31.52], [-5.89, 12.62, 29.95], [-7.15, 10.83, 29.22], [-8.03, 12.85, 28.44], [-7.15, 10.83, 26.94], [-8.04, 12.86, 26.08], [-5.86, 12.54, 25.56], [-7.51, 7.04, 35.89], [-8.42, 9.07, 35.28], [-6.24, 8.8, 34.55], [-8.42, 9.09, 33.0], [-6.24, 8.82, 32.25], [-7.49, 7.0, 31.52], [-6.25, 8.79, 29.94], [-7.45, 6.97, 29.18], [-8.38, 9.0, 28.46], [-7.48, 6.94, 26.88], [-8.41, 8.97, 26.15], [-6.24, 8.81, 25.67], [-3.74, 12.41, 35.89], [-4.65, 14.45, 35.28], [-6.58, 4.97, 34.55], [-4.66, 14.46, 33.0], [-6.59, 4.98, 32.25], [-3.72, 12.37, 31.52], [-6.57, 4.96, 29.94], [-3.7, 12.34, 29.25], [-4.6, 14.37, 28.47], [-3.7, 12.31, 26.98], [-4.59, 14.3, 26.17], [-2.47, 14.07, 25.6], [-4.08, 8.58, 35.89], [-4.99, 10.61, 35.28], [-2.81, 10.34, 34.55], [-5.0, 10.63, 33.0], [-2.82, 10.35, 32.25], [-4.07, 8.54, 31.52], [-2.83, 10.31, 29.95], [-4.08, 8.49, 29.21], [-4.96, 10.54, 28.51], [-4.06, 8.49, 26.92], [-4.96, 10.53, 26.24], [-2.77, 10.3, 25.69], [-4.43, 4.74, 35.89], [-5.33, 6.77, 35.28], [-3.16, 6.5, 34.55], [-5.34, 6.79, 33.0], [-3.16, 6.52, 32.25], [-4.41, 4.7, 31.52], [-3.15, 6.49, 29.95], [-4.4, 4.71, 29.19], [-5.29, 6.71, 28.37], [-4.38, 4.71, 26.9], [-5.26, 6.72, 25.96], [-2.98, 6.48, 25.47], [-0.66, 10.11, 35.89], [-1.56, 12.14, 35.28], [-3.5, 2.66, 34.55], [-1.57, 12.16, 33.0], [-3.5, 2.68, 32.25], [-0.64, 10.07, 31.52], [-3.5, 2.68, 29.95], [-0.63, 10.07, 29.26], [-1.53, 12.1, 28.49], [-0.63, 10.11, 26.99], [-1.51, 12.12, 26.2], [-3.44, 2.59, 25.62], [-1.0, 6.27, 35.89], [-1.91, 8.31, 35.28], [0.27, 8.03, 34.55], [-1.92, 8.32, 33.0], [0.27, 8.05, 32.25], [-0.98, 6.24, 31.52], [0.27, 8.02, 29.95], [-0.96, 6.21, 29.21], [-1.87, 8.25, 28.52], [-0.97, 6.21, 26.93], [-1.86, 8.3, 26.26], [0.29, 8.03, 25.8]], "largest_force_eV_per_A": 0.046}, "run_times": ["structure search with the learned potential PET-MAD and D3 (240 atoms): 594 s on 16 vCPUs (AMD EPYC).", "r²SCAN+rVV10 potentials and edges of a bulk crystal in our DFT code (4 atoms): 6 s on 16 vCPUs (AMD EPYC).", "HSE06 band edges of a bulk crystal in our DFT code (4 atoms): 39 s on 16 vCPUs (AMD EPYC).", "r²SCAN+rVV10 relaxation of a slab in our DFT code (240 atoms): 3,034 s on 60 vCPUs (Intel Xeon).", "r²SCAN+rVV10 single point of a slab in our DFT code (240 atoms): 841 s on 60 vCPUs (AMD EPYC).", "r²SCAN+rVV10 relaxation of a slab in our DFT code (96 atoms): 428 s on 16 vCPUs (AMD EPYC).", "r²SCAN+rVV10 single point of a slab in our DFT code (96 atoms): 397 s on 16 vCPUs (AMD EPYC).", "r²SCAN+rVV10 relaxation of a slab in our DFT code (144 atoms): 93 s on 16 vCPUs (AMD EPYC).", "r²SCAN+rVV10 single point of a slab in our DFT code (144 atoms): 62 s on 16 vCPUs (AMD EPYC)."]}